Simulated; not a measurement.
{"formula": "Cu6AlSi", "space_group": "Pmm2", "property": "plasma frequency and Fermi velocity", "method": {"name": "r²SCAN", "program": "The DFT code and BoltzTraP2 26.3.1", "known_error": "In our tests on 28 metals, its plasma frequencies missed the measured ones by 13% in the median and were mostly too high, most of all in the magnets Fe and FeSn, at 1.7 and 2.6 times the measured."}, "notes": ["BoltzTraP2 interpolated the bands from 354 irreducible k-points. The sums over the Fermi surface are at 300 K, without spin–orbit coupling. The plasma frequency is Drude's, unscreened. All electrons are taken to have one mean free path λ, which isn't calculated. Correlations that make electrons heavier are left out."], "caution": "The crystal's structure or ground state is in some doubt; see the notes after the results.", "values": {"plasma_frequency_eV": 7.09, "rms_fermi_velocity_1e5_m_per_s": 9.03, "resistivity_times_mean_free_path_1e-16_ohm_m2": 9.32, "lowest_plasma_frequency_eV": 6.35, "highest_plasma_frequency_eV": 8.23, "resistivity_times_mean_free_path_along_best_axis_1e-16_ohm_m2": 7.4, "resistivity_times_mean_free_path_along_worst_axis_1e-16_ohm_m2": 10.9}, "structure": {"cell": {"a": 4.124, "b": 5.146, "c": 4.457}, "sites": [["Cu", "1a", 0, 0, 0], ["Cu", "1d", 0.5, 0.5, 0.3233], ["Cu", "2g", 0, 0.2445, 0.488], ["Cu", "2h", 0.5, 0.2463, 0.8206], ["Al", "1b", 0, 0.5, 0.9787], ["Si", "1c", 0.5, 0, 0.3213]], "relaxed_in": "r²SCAN", "starting_structure": "a guess, made by putting other elements into another crystal's structure, and relaxing or resizing it with learned potentials"}, "ground_state": {"method": "r²SCAN", "program": "dft", "energy_above_hull_meV_per_atom": 12, "magnetic_order": "none"}, "notes_on_the_results": {"notes": ["The plasma frequency is 8.23 eV along a, 6.52 along b and 6.35 along c, with a root mean square of 7.09. On their own k-mesh, these sums have 0.28 states per eV and atom at the Fermi level.", "The resistivity times λ is 7.40 × 10⁻¹⁶ Ω m² along a, 10.5 along b and 10.9 along c, with a harmonic mean of 9.32.", "The remaining notes are on the crystal's structure and ground state.", "Learned potentials relaxed some other structures of this formula and put them higher, and DFT didn't calculate them, so one may still be lower."]}, "run_times": {"this_property": ["r²SCAN single point with band energies (8 atoms, 480 k-points, bands at 144 k-points): 29 s on 4 vCPUs (AMD EPYC).", "r²SCAN single point with band energies, 2 runs (8 atoms, 480 k-points): 15 s (bands at 354 k-points) and 18 s (bands at 320 k-points) on 16 vCPUs (AMD EPYC).", "BoltzTraP2, band interpolation and Boltzmann transport, 2 runs (8 atoms): 7 s (4 bands, 144 irreducible k-points) and 10 s (5 bands, 354 irreducible k-points) on 4 vCPUs (AMD EPYC).", "Together these used 12 vCPU-minutes."]}}